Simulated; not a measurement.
{"series": "Adsorption of compounds of Mo on GaN(0001), with OH on three in four of the top Ga atoms and H₂O on the rest", "what_changes": "the ligands", "about": "These values are gathered from the members' own records, and the series may have further members that aren't given here. A pair of members is compared in the methods that have both. The methods disagree on it if two put it in opposite orders, each by more than any stated margin, and it's otherwise too close to tell if one is within that margin. Signs are counted likewise. A percentage is null where the mean size is within the margin. Agreement between methods doesn't show that they're right.", "quantities": [{"quantity": "adsorption energy, in eV", "methods_and_checks": ["Plane-wave PAW DFT, with one adsorbate in a periodic slab's cell. A learned potential proposed the poses, r²SCAN+rVV10 relaxed the best, and the other functionals took its lowest structure, which they relaxed again on metals and left as it was elsewhere, so another form may be lower in them. Each value is for the lowest structure found in which the adsorbate stays whole, counted from the clean slab and the free adsorbate, and is negative for binding. A member that reacted in every start, or in effect in its lowest structure, is missing. Reactions weren't searched for and no barrier was calculated, so a member with no remark on a lower product may be only metastable too. Members can also differ in their cell, as each one's coverage shows, and unlike surfaces in their slab's thickness and in how fully they're ended."], "members": [{"member": "MoO2Cl2", "note": "1.0 per nm²; Mo bonded to the surface's O at 1.80 Å, hydrogen-bonded, with 1 Ga–O and 4 O–H bonds of the slab opened; counted from a metastable form of the clean slab; its class is unchecked against measurements", "r²SCAN+rVV10": -1.64, "rev-vdW-DF2": -1.15, "RPBE-D3": -0.86, "HSE06-D3": -1.64, "ωB97M-V": -1.47}, {"member": "MoCl5", "note": "1.0 per nm²; Mo bonded to the surface's O at 1.83 Å, hydrogen-bonded, with 2 O–H bonds of the slab opened; counted from a metastable form of the clean slab; the search also met a lower product of a reaction, at -2.38 eV in r²SCAN+rVV10; its class is unchecked against measurements", "r²SCAN+rVV10": -1.9, "rev-vdW-DF2": -1.65, "RPBE-D3": -1.39, "HSE06-D3": -2.15, "ωB97M-V": -1.8}, {"member": "MoF6", "note": "1.0 per nm²; Mo bonded to the surface's O at 1.80 Å, hydrogen-bonded, with 3 O–H bonds of the slab opened; counted from a metastable form of the clean slab; the search also met a lower product of a reaction, at -2.23 eV in r²SCAN+rVV10; its class is unchecked against measurements", "r²SCAN+rVV10": -1.72, "rev-vdW-DF2": -1.33, "RPBE-D3": -0.83, "HSE06-D3": -1.67, "ωB97M-V": -1.59}, {"member": "Mo(CO)6", "note": "1.0 per nm²; no bond to the surface; counted from a metastable form of the clean slab; its class is unchecked against measurements", "r²SCAN+rVV10": -0.44, "rev-vdW-DF2": -0.31, "RPBE-D3": -0.36, "HSE06-D3": -0.45, "ωB97M-V": -0.44}], "agreement": {"margin": 0.05, "all methods": {"on_each_member's_sign": {"agree": 4, "disagree": 0}, "on_each_pair's_order": {"agree": 5, "disagree": 0, "too_close_to_tell": 1}}, "rev-vdW-DF2 against r²SCAN+rVV10": {"on_each_member's_sign": {"agree": 4, "disagree": 0}, "on_each_pair's_order": {"agree": 6, "disagree": 0}, "mean_difference": 0.315, "mean_absolute_difference_as_percent_of_the_mean_size": 22.1, "mean_absolute_difference_in_changes_between_members_as_percent_of_their_mean_size": 27.4}, "RPBE-D3 against r²SCAN+rVV10": {"on_each_member's_sign": {"agree": 4, "disagree": 0}, "on_each_pair's_order": {"agree": 5, "disagree": 0, "too_close_to_tell": 1}, "mean_difference": 0.565, "mean_absolute_difference_as_percent_of_the_mean_size": 39.6, "mean_absolute_difference_in_changes_between_members_as_percent_of_their_mean_size": 60.5}, "HSE06-D3 against r²SCAN+rVV10": {"on_each_member's_sign": {"agree": 4, "disagree": 0}, "on_each_pair's_order": {"agree": 5, "disagree": 0, "too_close_to_tell": 1}, "mean_difference": -0.0525, "mean_absolute_difference_as_percent_of_the_mean_size": 5.4, "mean_absolute_difference_in_changes_between_members_as_percent_of_their_mean_size": 20.4}, "ωB97M-V against r²SCAN+rVV10": {"on_each_member's_sign": {"agree": 4, "disagree": 0}, "on_each_pair's_order": {"agree": 6, "disagree": 0}, "mean_difference": 0.1, "mean_absolute_difference_as_percent_of_the_mean_size": 7.0, "mean_absolute_difference_in_changes_between_members_as_percent_of_their_mean_size": 12.1}}}]}